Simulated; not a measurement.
{"property": "segregation of a dopant, solute or vacancy to a planar fault", "host": "Ag", "host_structure": "fcc", "fault": "top of the slip by 1/6[1 1 -2] on (1 1 1)", "guest": "Mo on a site of Ag", "series": ["Guests on sites of Ag at the top of the slip by 1/6[1 1 -2] on (1 1 1) in fcc Ag"], "definition": "A segregation energy is that of the cell with the guest at a site, less that with it at the reference, 10.7 Å from the fault's middle. A negative one means that the fault binds the guest. The crystal has slipped by 0.52 of the vector, where its energy is highest, so a negative one lowers the barrier to slip.", "method": "r²SCAN, with plane waves and PAW, in a fixed periodic cell of 108 sites, in which the faults lie 21 Å apart and the guest 10.1 Å from its images. The learned potential PET-MAD, which knows no charge, relaxed 15 starts, with the guest or its neighbours pushed off each site. r²SCAN relaxed every atom, from each ideal site, keeping each start's symmetry, with each atomic plane's centre held sideways. The plane waves faded out smoothly about a cutoff of 450 eV, with Gaussian smearing of 0.2 eV, and energies are taken to zero width. It was relaxed on 4×4×1 k-points, and its energy is on 6×6×2. The DFT code's search for lower electronic states ran on each final structure, on the coarser mesh, and included magnetic ones. PBEsol and RPBE repeated the main sites as single points on r²SCAN's structures, at 330 and 330 eV. The structures were scaled by 0.988 for PBEsol and 1.026 for RPBE, which brings the pure host to that functional's own volume. There is no spin–orbit coupling, and no vibration or temperature. Neighbours are listed out to 3.54 Å, or to 1.22 times the nearest one's distance if that is more.", "known_errors": "These segregation energies haven't been checked against measurements. Wider or longer cells, or denser k-meshes, moved the energies of ten substitutional solutes in nonmagnetic elemental metals by 0.005 eV (5%) on average, and at most by 0.02. Larger cells weren't tried in compounds. A search with three times the starts and no symmetry changed one of 13 cases drawn at random, none of them an interstitial, by over 0.01 eV. That was Ni in TiN, by 0.06, which can leave its site in several directions. A metal's expansion is an estimate, corrected by the finer mesh's stress and a guessed stiffness, and can differ by 0.05 Å from its relaxed structure's.", "doubts": ["Some of these results are doubtful; see the notes after them."], "segregation_energy_on_the_site_nearest_the_fault's_middle_eV": {"r2SCAN": 0.018, "PBEsol": 0.07, "RPBE": 0.034}, "agreement": "The methods agree on the sign. They span 0.052, or 128% of their mean size.", "lowest_site_near_the_fault": {"height_ang": -5.96, "segregation_energy_eV": {"r2SCAN": 0.001, "PBEsol": 0.007, "RPBE": 0.0}}, "sites": [{"height_ang": -1.22, "segregation_energy_eV": {"r2SCAN": 0.018, "PBEsol": 0.07, "RPBE": 0.034}, "r2SCAN": {"without_the_guest": {"neighbours_ang": "2 Ag at 2.839, 9 Ag at 2.904, 1 Ag at 3.479, 1 Ag at 3.527", "bader_charge_e": 0.0}, "neighbours_ang": "2 Ag at 2.854, 2 Ag at 2.905, 2 Ag at 2.916, 2 Ag at 2.921, 3 Ag at 2.933, 1 Ag at 3.437, 1 Ag at 3.472", "move_off_the_site_ang": 0.03, "bader_charge_e": 0.64, "moment_muB": 3.0, "segregation_on_the_coarser_mesh_eV": 0.009}}, {"height_ang": -3.59, "segregation_energy_eV": {"r2SCAN": 0.004, "PBEsol": 0.017, "RPBE": 0.003}, "r2SCAN": {"without_the_guest": {"neighbours_ang": "12 Ag at 2.903", "bader_charge_e": 0.0}, "neighbours_ang": "6 Ag at 2.908, 6 Ag at 2.914", "move_off_the_site_ang": 0.0, "bader_charge_e": 0.64, "moment_muB": 2.92, "segregation_on_the_coarser_mesh_eV": 0.006}}, {"height_ang": -5.96, "segregation_energy_eV": {"r2SCAN": 0.001, "PBEsol": 0.007, "RPBE": 0.0}, "r2SCAN": {"without_the_guest": {"neighbours_ang": "12 Ag at 2.903", "bader_charge_e": 0.0}, "neighbours_ang": "6 Ag at 2.908, 6 Ag at 2.913", "move_off_the_site_ang": 0.0, "bader_charge_e": 0.64, "moment_muB": 2.91, "segregation_on_the_coarser_mesh_eV": 0.008}}, {"height_ang": -8.33, "segregation_energy_eV": {"r2SCAN": 0.001}, "r2SCAN": {"without_the_guest": {"neighbours_ang": "12 Ag at 2.903", "bader_charge_e": 0.0}, "neighbours_ang": "6 Ag at 2.908, 6 Ag at 2.913", "move_off_the_site_ang": 0.0, "bader_charge_e": 0.64, "moment_muB": 2.91, "segregation_on_the_coarser_mesh_eV": 0.003}}, {"height_ang": -10.7, "role": "the reference", "stands_at_eV": 0.0, "r2SCAN": {"without_the_guest": {"neighbours_ang": "12 Ag at 2.903", "bader_charge_e": 0.0}, "neighbours_ang": "6 Ag at 2.908, 6 Ag at 2.913", "move_off_the_site_ang": 0.0, "bader_charge_e": 0.64, "moment_muB": 2.91}}], "change_in_the_fault's_energy_for_each_percent_of_those_sites_mJ_per_m2": {"about": "It's an estimate for dilute guests spread at random, with no segregation. One part sums the energies on the 6 atomic planes of Ag nearest the fault, and is uncertain by about 0.7, from the reference alone. The other is from the fault's own stress, as each per cent changes the lattice by +0.031%, taken as alike along all axes.", "r2SCAN": 1.2, "its_parts": {"from_the_sites": 1.0, "from_the_lattice": 0.2}}, "relaxation_volume_at_the_reference_from_the_cell's_pressure_r2SCAN_ang3": 1.6, "clean_fault_r2SCAN": {"energy_mJ_per_m2": 103, "expansion_along_the_normal_ang": 0.07, "volume_for_each_site_ang3": 17.36}, "perfect_crystal_r2SCAN": {"space_group": "Fm-3m (225)", "unstrained_cell_to_which_the_indices_refer": {"a_ang": 4.105, "b_ang": 4.105, "c_ang": 4.105, "alpha": 90.0, "beta": 90.0, "gamma": 90.0}, "bulk_modulus_at_fixed_shape_and_sites_GPa": 103}, "structures_r2SCAN": {"about": "The atoms are those nearest the guest, in Å from it, with z along the fault's normal.", "cell_ang": [[8.708, -5.028, 0.0], [0.0, 10.055, 0.0], [0.755, 0.436, 21.407]], "at_a_height_of_-1.22_ang": ["Mo 0.000 0.000 0.000", "Ag 0.758 -1.262 2.445", "Ag -0.713 1.288 2.445", "Ag 1.452 -2.516 -0.020", "Ag -1.453 2.516 -0.020", "Ag 1.453 2.528 -0.037", "Ag 2.916 -0.005 -0.037", "Ag -1.465 -2.527 -0.035", "Ag -2.920 -0.005 -0.035", "Ag 1.451 -0.842 -2.406", "Ag -0.004 1.677 -2.406", "Ag -1.456 -0.841 -2.405", "Ag -2.134 -1.232 2.396", "Ag 2.181 1.259 2.390", "Ag 2.898 1.673 -2.406", "Ag -0.002 -3.350 -2.400", "Ag -2.902 1.673 -2.400", "Ag -0.695 -3.755 2.413", "Ag -3.599 1.276 2.413", "Ag 3.655 -1.244 2.415", "Ag 0.750 3.787 2.415", "Ag -0.701 -0.405 4.793", "Ag 2.211 -3.766 2.416", "Ag -2.156 3.798 2.416", "Ag 4.346 2.509 -0.032", "Ag -0.004 -5.026 -0.029", "Ag -4.355 2.510 -0.029", "Ag 2.903 -3.353 -2.402", "Ag -1.453 4.191 -2.402", "Ag -4.364 -0.842 -2.406"], "at_the_reference": ["Mo 0.000 0.000 0.000", "Ag 1.454 2.519 0.000", "Ag 2.908 0.000 0.000", "Ag -1.454 -2.519 0.000", "Ag 1.454 -2.519 0.000", "Ag -2.908 0.000 0.000", "Ag -1.454 2.519 0.000", "Ag 0.000 -1.681 2.379", "Ag 1.456 -0.841 -2.379", "Ag -1.456 0.841 2.379", "Ag 0.000 1.681 -2.379", "Ag 1.456 0.840 2.380", "Ag -1.456 -0.840 -2.380", "Ag 2.903 1.676 -2.375", "Ag -2.903 -1.676 2.375", "Ag 0.000 -3.353 -2.374", "Ag 2.904 -1.677 2.374", "Ag -2.904 1.677 -2.374", "Ag 0.000 3.353 2.374", "Ag 4.354 2.514 0.000", "Ag 0.000 5.028 0.000", "Ag -4.354 2.514 0.000", "Ag 2.905 3.354 2.373", "Ag -4.358 -0.839 -2.373", "Ag 4.358 0.839 2.373", "Ag -2.905 -3.354 -2.373", "Ag 1.452 -0.839 4.746", "Ag 0.001 -1.677 -4.746", "Ag 1.452 -4.193 2.374", "Ag 2.906 -3.354 -2.374"]}, "notes_on_the_results": {"doubts": ["In PBEsol the largest moments at the main sites are 1.71, 1.95, 1.76 and 1.71 μB, unlike r²SCAN's, so its energies are of another magnetic state."]}, "run_times": ["r²SCAN relaxation of the perfect crystal, in the DFT code (1 atoms): 11 s on 8 vCPUs (AMD EPYC).", "r²SCAN single points of the perfect crystal, in the DFT code (9 atoms): 43 s on 8 vCPUs (AMD EPYC).", "r²SCAN relaxations and single points along a slip, in the DFT code, 2 runs (9 atoms): 97 to 761 s each on 16 vCPUs (AMD EPYC).", "a search of a guest's sites and forms on the learned potential PET-MAD (108 atoms): 33 s on 16 vCPUs (Intel Xeon).", "r²SCAN runs of the wide cell without a guest, in the DFT code, 2 runs (108 atoms): 185 to 490 s each on 16 vCPUs (AMD EPYC, AMD EPYC 9755).", "r²SCAN relaxation and single point of a guest at one site, in the DFT code, 5 runs (108 atoms): 1,793 to 6,677 s each on 16 vCPUs (AMD EPYC, AMD EPYC 9755, Intel Xeon).", "PBEsol search for the perfect crystal's volume, in the DFT code (1 atoms): 5 s on 8 vCPUs (AMD EPYC).", "PBEsol single points on r²SCAN's structures, in the DFT code, 4 runs (108 atoms): 448 to 617 s each on 16 vCPUs (AMD EPYC 9755, Intel Xeon 6975P-C).", "RPBE search for the perfect crystal's volume, in the DFT code (1 atoms): 6 s on 8 vCPUs (AMD EPYC).", "RPBE single points on r²SCAN's structures, in the DFT code, 4 runs (108 atoms): 404 to 562 s each on 16 vCPUs (AMD EPYC, AMD EPYC 9755)."]}